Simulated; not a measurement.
{"material": "Cmcm SnSe(010) on Pnma MgB₄(001)", "family": "junctions of semiconductors and insulators", "design": {"substrate": "MgB4", "film": "SnSe Cmcm", "fit": 1}, "method": "One abrupt interface between two stoichiometric slabs in vacuum, at 0 K, with the film strained to the substrate. Indices are on the axes of each space group's standard setting. Each crystal was relaxed beforehand in r²SCAN+rVV10 in VASP. The learned potential PET-MAD ranked its faces and endings, and with D3 chose the arrangement, and but for magnetic metals and some other magnets set the film's thinning and inner displacements and each slab's far face, which DFT holds as they are. r²SCAN+rVV10 in our DFT code (PAW, 480 eV, dipole correction) relaxed up to 6 Å on each side of the interface, and the same atoms of each slab alone, for up to three pairs of endings. The values are those of the pair with the highest work of separation less the cost of its two cuts, which is the potential's less what the bare slabs gain in DFT. Band edges are those of the unstrained bulk crystals in HSE06, plus any spin–orbit shift from r²SCAN in VASP, lined up by the atoms' potentials in each slab's middle, and followed to the interface along any field there.", "check_against_measurements": {"summary": "The valence offsets were compared with published measurements on 103 pairs, whatever face was measured, and the conduction offsets on 40, many of them derived from measured gaps. They were 0.91 and 0.93 eV off (root mean square). Half of the valence offsets were within 0.38 eV, but 19 missed by over 1 eV, and the worst by 3.9 eV. Sorted afterwards, those with a face that is said to be made neutral by a partly filled plane, or with a warning of a field, did no better than predicting no change, and those with a gap of over 6 eV were about 1.2 eV off. The work and the dipole are unchecked. About a fifth of the library was added after this comparison: most of its magnets, ordered alloys and semimetals, every crystal of over 24 atoms, and those with Pr, Nd or a noble gas.", "properties": {"valence offset": {"bar": "missed, with a mean error in a change of 0.92 eV, against a bar of 0.35 and 1.76 for predicting no change", "least_change_taken_as_resolved": "0.95 eV"}, "conduction offset": {"bar": "missed, with a mean error in a change of 0.70 eV, against a bar of 0.35 and 1.42 for predicting no change", "least_change_taken_as_resolved": "0.95 eV"}}}, "known_limit": "Our DFT code often warns that a k-mesh, which is shifted off Γ, lacks the crystal's symmetry. For 107 bulk crystals with that warning, the HSE06 gaps were within 0.1 eV of VASP's. Its effect on the slabs is untested.", "warnings": ["Nothing tests how far the two crystals would react in time, or whether this interface could be grown. Other faces, endings or oxygen contents can give very different values."], "caution": "Some of these results are doubtful; see the notes after them.", "substrate": {"formula": "MgB4", "space_group": "Pnma", "lattice_lengths_A": [5.467, 4.377, 7.393], "face": "(001)", "cells_in_the_ending": 1, "outer_planes_before_relaxing": "MgB₂, B₂ at 0.7 Å, B₂ at 1.6 Å, MgB₂ at 2.2 Å", "on_the_relaxed_bare_face": "each element's outermost atom lies at a depth of 0.0 Å for Mg and 0.1 Å for B", "hse06_gap_eV": 0.67, "r2scan_rvv10_gap_without_spin_orbit_coupling_eV": 0.44, "spin_orbit_coupling_included": false, "bare_ionisation_energy_eV": 3.91, "bare_electron_affinity_eV": 3.23}, "film": {"formula": "SnSe", "space_group": "Cmcm", "lattice_lengths_A": [4.255, 11.738, 4.228], "face": "(010)", "cells_in_the_ending": 1, "outer_planes_before_relaxing": "SnSe, SnSe at 2.8 Å", "on_the_relaxed_bare_face": "each element's outermost atom lies at a depth of 0.0 Å for Sn and 0.3 Å for Se", "note": "The lattice lengths are the unstrained crystal's, and the bare levels the strained film's.", "hse06_gap_eV": 0.49, "r2scan_rvv10_gap_without_spin_orbit_coupling_eV": 0.32, "spin_orbit_coupling_included": true, "bare_ionisation_energy_eV": 4.44, "bare_electron_affinity_eV": 3.95}, "fit": "4 cells of SnSe(010) on 3 of MgB₄(001), with [100] along [010], in 71.8 Å² and 244 atoms; the film is strained by +2.9% and −3.0% in the plane and +0.2% along its normal", "values": {"valence_offset_eV": -0.3, "conduction_offset_eV": -0.49, "work_of_separation_J_per_m2": 1.1, "shortest_distance_across_A": 2.36, "interface_dipole_eV": 0.22, "alignment": "staggered (type II), with the lower conduction edge in SnSe and the higher valence edge in MgB₄"}, "standard_errors": {"valence_offset_eV": 0.2, "conduction_offset_eV": 0.2, "interface_dipole_eV": 0.2}, "definitions": {"valence_offset_eV": "The film's valence edge less the substrate's.", "conduction_offset_eV": "The film's conduction edge less the substrate's.", "work_of_separation_J_per_m2": "The energy to part the interface into two relaxed slabs, with the film still strained.", "shortest_distance_across_A": "The shortest distance between an atom of the substrate and one of the film.", "interface_dipole_eV": "How far joining raises the film's levels against the substrate's, from where a common vacuum level puts them.", "standard_errors": "Rough allowances for tied endings, a field in a slab, charge in r²SCAN's bands or a semimetal's gap on the k-mesh. They aren't statistical, and leave out the method's own error."}, "search": ["the learned potential PET-MAD, with D3's dispersion, relaxed 32 placings of 2 pairs of endings, and has a work of separation of 1.13 J/m² for this one", "MgB₄ ends, before relaxing and in one cell of its face, in MgB₂, B₂ at 0.7 Å, B₂ at 1.6 Å, MgB₂ at 2.2 Å", "SnSe ends, before relaxing and in one cell of its face, in SnSe, SnSe at 2.8 Å"], "other_endings": ["in the same DFT with MgB₄ ending in B₂, MgB₂ at 0.6 Å, MgB₂ at 2.2 Å, B₂ at 2.8 Å, which ranks 0.15 J/m² behind: valence offset −0.41 eV, conduction offset −0.59 eV, dipole −0.46 eV and work of separation 0.77 J/m², with a bare ionisation energy of 4.48 eV for MgB₄ and Sn–B nearest across (its joined cell's furthest atom, of Mg, moved 0.84 Å; less sure, for charge in r²SCAN's own bands and states deep in a bare slab's gap)"], "bonding": "shortest distance across 2.36 Å (Sn–B, the film's atom first); contacts within 1.17 times their covalent radii and 0.7 Å of both atoms' shortest: Sn–B 5.6 per nm² at 2.36–2.49 Å, Se–Mg 4.2 per nm² at 2.59–3.00 Å, Sn–Mg 2.8 per nm² at 3.04–3.05 Å", "structure": {"cell_A": [[4.377, 0.0, 0.0], [0.0, 16.402, 0.0], [0.0, 0.0, 57.6]], "symbols": "B B Mg B B B B Mg B B B B Mg B B B B Mg B B B B Mg B B B B Mg B B B B Mg B B B B Mg B B B B Mg B B B B Mg B B B B Mg B B B B Mg B B B B Mg B B B B Mg B B B B Mg B B B B Mg B B B B Mg B B B B Mg B B B B Mg B B B B Mg B B B B Mg B B B B Mg B B B B Mg B B B B Mg B B B B Mg B B B B Mg B B B B Mg B B B B Mg B B B B Mg B B B B Mg B B B B Mg B B B B Mg B B B B Mg B B B B Mg B B B B Mg B B B B Mg B B Sn Se Se Sn Sn Se Se Sn Sn Se Se Sn Sn Se Se Sn Sn Se Se Sn Sn Se Se Sn Sn Se Se Sn Sn Se Se Sn Sn Se Se Sn Sn Se Se Sn Sn Se Se Sn Sn Se Se Sn Sn Se Se Sn Sn Se Se Sn Sn Se Se Sn Sn Se Se Sn", "substrate_atoms": 180, "positions_from_the_learned_potential_A": [[3.28, 1.11, 6.97], [3.28, 2.82, 7.18], [1.08, 5.26, 6.89], [0.27, 1.96, 7.55], [1.91, 1.96, 7.55], [4.13, 3.46, 8.5], [2.43, 3.46, 8.5], [3.28, 0.23, 9.07], [1.09, 2.44, 9.16], [1.09, 4.26, 9.16], [1.09, 1.52, 10.61], [1.09, 5.16, 10.65], [3.29, 2.98, 10.73], [4.12, 0.72, 11.28], [2.44, 0.72, 11.28], [0.25, 4.74, 12.21], [1.93, 4.74, 12.21], [1.09, 2.49, 12.77], [3.28, 0.29, 12.84], [3.28, 3.94, 12.87], [3.28, 1.21, 14.32], [3.28, 3.02, 14.35], [1.09, 5.22, 14.42], [0.25, 2.0, 14.98], [1.93, 2.0, 14.98], [4.12, 3.46, 15.91], [2.44, 3.46, 15.91], [3.28, 0.24, 16.47], [1.09, 2.45, 16.54], [1.09, 4.26, 16.57], [1.09, 1.53, 18.01], [1.09, 5.18, 18.05], [3.28, 2.98, 18.12], [4.12, 0.73, 18.68], [2.44, 0.73, 18.68], [0.25, 4.74, 19.6], [1.93, 4.74, 19.6], [1.09, 2.49, 20.17], [3.28, 0.29, 20.23], [3.28, 3.94, 20.27], [3.28, 1.21, 21.71], [3.28, 3.02, 21.75], [1.09, 5.22, 21.81], [0.25, 2.0, 22.37], [1.93, 2.0, 22.37], [4.12, 3.46, 23.31], [2.44, 3.46, 23.31], [3.28, 0.25, 23.86], [1.09, 2.41, 23.94], [1.09, 4.25, 23.98], [1.09, 1.46, 25.41], [1.09, 5.18, 25.46], [3.3, 2.91, 25.49], [4.13, 0.66, 26.09], [2.44, 0.66, 26.09], [0.27, 4.63, 27.0], [1.93, 4.63, 27.01], [1.1, 2.46, 27.58], [3.28, 0.28, 27.6], [3.28, 3.8, 27.57], [3.28, 6.58, 6.97], [3.28, 8.28, 7.18], [1.08, 10.73, 6.89], [0.27, 7.43, 7.55], [1.91, 7.43, 7.55], [4.13, 8.92, 8.5], [2.43, 8.92, 8.5], [3.28, 5.69, 9.07], [1.09, 7.91, 9.16], [1.09, 9.73, 9.16], [1.09, 6.98, 10.61], [1.09, 10.63, 10.65], [3.29, 8.45, 10.73], [4.12, 6.19, 11.28], [2.44, 6.19, 11.28], [0.25, 10.2, 12.21], [1.93, 10.2, 12.21], [1.09, 7.96, 12.77], [3.28, 5.75, 12.84], [3.28, 9.41, 12.87], [3.28, 6.67, 14.32], [3.28, 8.49, 14.35], [1.09, 10.69, 14.42], [0.25, 7.47, 14.98], [1.93, 7.47, 14.98], [4.12, 8.93, 15.91], [2.44, 8.93, 15.91], [3.28, 5.71, 16.47], [1.09, 7.92, 16.54], [1.09, 9.73, 16.57], [1.09, 6.99, 18.01], [1.09, 10.65, 18.05], [3.28, 8.44, 18.12], [4.12, 6.2, 18.68], [2.44, 6.2, 18.68], [0.25, 10.2, 19.6], [1.93, 10.2, 19.6], [1.09, 7.96, 20.17], [3.28, 5.75, 20.23], [3.28, 9.41, 20.27], [3.28, 6.67, 21.71], [3.28, 8.49, 21.75], [1.09, 10.69, 21.81], [0.25, 7.47, 22.37], [1.93, 7.47, 22.37], [4.12, 8.91, 23.33], [2.44, 8.91, 23.32], [3.28, 5.73, 23.9], [1.09, 7.88, 23.96], [1.09, 9.71, 23.98], [1.09, 6.99, 25.49], [1.1, 10.67, 25.41], [3.27, 8.45, 25.6], [4.12, 6.18, 26.16], [2.44, 6.17, 26.16], [0.28, 10.29, 27.03], [1.92, 10.29, 27.04], [1.06, 8.02, 27.69], [3.29, 5.55, 27.6], [3.29, 9.53, 27.68], [3.28, 12.05, 6.97], [3.28, 13.75, 7.18], [1.08, 16.2, 6.89], [0.27, 12.9, 7.55], [1.91, 12.9, 7.55], [4.13, 14.39, 8.5], [2.43, 14.39, 8.5], [3.28, 11.16, 9.07], [1.09, 13.38, 9.16], [1.09, 15.2, 9.16], [1.09, 12.45, 10.61], [1.09, 16.1, 10.65], [3.29, 13.92, 10.73], [4.12, 11.66, 11.28], [2.44, 11.66, 11.28], [0.25, 15.67, 12.21], [1.93, 15.67, 12.21], [1.09, 13.42, 12.77], [3.28, 11.22, 12.84], [3.28, 14.87, 12.87], [3.28, 12.14, 14.32], [3.28, 13.95, 14.35], [1.09, 16.16, 14.42], [0.25, 12.94, 14.98], [1.93, 12.94, 14.98], [4.12, 14.4, 15.91], [2.44, 14.4, 15.91], [3.28, 11.18, 16.47], [1.09, 13.38, 16.54], [1.09, 15.2, 16.57], [1.09, 12.46, 18.01], [1.09, 16.12, 18.05], [3.28, 13.91, 18.12], [4.12, 11.66, 18.68], [2.44, 11.66, 18.68], [0.25, 15.67, 19.6], [1.93, 15.67, 19.6], [1.09, 13.42, 20.17], [3.28, 11.22, 20.23], [3.28, 14.87, 20.27], [3.28, 12.14, 21.71], [3.28, 13.95, 21.75], [1.09, 16.16, 21.81], [0.25, 12.94, 22.37], [1.93, 12.94, 22.37], [4.12, 14.39, 23.3], [2.45, 14.39, 23.3], [3.28, 11.19, 23.84], [1.1, 13.37, 23.9], [1.09, 15.17, 23.98], [1.1, 12.5, 25.37], [1.09, 16.04, 25.48], [3.29, 13.99, 25.57], [4.14, 11.73, 26.03], [2.44, 11.73, 26.03], [0.28, 15.65, 27.12], [1.92, 15.65, 27.12], [1.08, 13.28, 27.67], [3.29, 11.2, 27.36], [3.29, 14.9, 27.74], [3.23, 7.98, 50.71], [1.33, 10.03, 50.42], [3.5, 7.97, 48.0], [1.0, 10.02, 47.72], [1.46, 8.02, 44.78], [3.66, 10.07, 44.53], [1.47, 8.02, 42.08], [3.65, 10.07, 41.83], [3.65, 8.02, 38.9], [1.47, 10.07, 38.66], [3.66, 8.02, 36.2], [1.47, 10.07, 35.95], [0.84, 7.96, 33.2], [3.41, 10.06, 32.81], [1.18, 7.92, 30.3], [3.26, 9.9, 30.03], [3.23, 12.08, 50.71], [1.33, 14.13, 50.42], [3.5, 12.07, 48.0], [1.0, 14.12, 47.72], [1.46, 12.12, 44.78], [3.66, 14.17, 44.53], [1.47, 12.12, 42.08], [3.65, 14.17, 41.83], [3.65, 12.12, 38.9], [1.47, 14.17, 38.66], [3.66, 12.12, 36.2], [1.47, 14.17, 35.95], [0.93, 12.15, 32.93], [3.4, 14.15, 32.73], [1.22, 12.11, 30.07], [3.24, 14.49, 30.06], [3.23, 16.18, 50.71], [1.33, 1.83, 50.42], [3.5, 16.17, 48.0], [1.0, 1.82, 47.72], [1.46, 16.22, 44.78], [3.66, 1.87, 44.53], [1.47, 16.22, 42.08], [3.65, 1.87, 41.83], [3.65, 16.22, 38.9], [1.47, 1.87, 38.66], [3.66, 16.22, 36.2], [1.47, 1.87, 35.95], [0.87, 16.35, 33.12], [3.35, 1.87, 32.76], [1.13, 16.23, 30.39], [3.29, 1.92, 29.52], [3.23, 3.88, 50.71], [1.33, 5.93, 50.42], [3.5, 3.87, 48.0], [1.0, 5.92, 47.72], [1.46, 3.92, 44.78], [3.66, 5.97, 44.53], [1.47, 3.92, 42.08], [3.65, 5.97, 41.83], [3.65, 3.92, 38.9], [1.47, 5.97, 38.66], [3.66, 3.92, 36.2], [1.47, 5.97, 35.95], [0.84, 3.84, 33.09], [3.36, 5.99, 32.76], [1.14, 4.01, 30.3], [3.27, 5.81, 29.99]], "relaxed_positions_A": [[3.28, 1.11, 6.97], [3.28, 2.82, 7.18], [1.08, 5.26, 6.89], [0.27, 1.96, 7.55], [1.91, 1.96, 7.55], [4.13, 3.46, 8.5], [2.43, 3.46, 8.5], [3.28, 0.23, 9.07], [1.09, 2.44, 9.16], [1.09, 4.26, 9.16], [1.09, 1.52, 10.61], [1.09, 5.16, 10.65], [3.29, 2.98, 10.73], [4.12, 0.72, 11.28], [2.44, 0.72, 11.28], [0.25, 4.74, 12.21], [1.93, 4.74, 12.21], [1.09, 2.49, 12.77], [3.28, 0.29, 12.84], [3.28, 3.94, 12.87], [3.28, 1.21, 14.32], [3.28, 3.02, 14.35], [1.09, 5.22, 14.42], [0.25, 2.0, 14.98], [1.93, 2.0, 14.98], [4.12, 3.46, 15.91], [2.44, 3.46, 15.91], [3.28, 0.24, 16.47], [1.09, 2.45, 16.54], [1.09, 4.26, 16.57], [1.09, 1.53, 18.01], [1.09, 5.18, 18.05], [3.28, 2.98, 18.12], [4.12, 0.73, 18.68], [2.44, 0.73, 18.68], [0.25, 4.74, 19.6], [1.93, 4.74, 19.6], [1.09, 2.49, 20.17], [3.28, 0.29, 20.23], [3.28, 3.94, 20.27], [3.28, 1.21, 21.71], [3.28, 3.02, 21.75], [1.09, 5.22, 21.81], [0.25, 2.0, 22.37], [1.93, 2.0, 22.37], [4.12, 3.45, 23.3], [2.44, 3.45, 23.3], [3.29, 0.23, 23.86], [1.1, 2.43, 23.94], [1.1, 4.26, 23.97], [1.1, 1.48, 25.41], [1.09, 5.21, 25.43], [3.28, 2.87, 25.48], [4.13, 0.68, 26.08], [2.44, 0.68, 26.08], [0.27, 4.66, 26.97], [1.92, 4.66, 26.97], [1.1, 2.52, 27.59], [3.29, 0.31, 27.62], [3.28, 3.81, 27.53], [3.28, 6.58, 6.97], [3.28, 8.28, 7.18], [1.08, 10.73, 6.89], [0.27, 7.43, 7.55], [1.91, 7.43, 7.55], [4.13, 8.92, 8.5], [2.43, 8.92, 8.5], [3.28, 5.69, 9.07], [1.09, 7.91, 9.16], [1.09, 9.73, 9.16], [1.09, 6.98, 10.61], [1.09, 10.63, 10.65], [3.29, 8.45, 10.73], [4.12, 6.19, 11.28], [2.44, 6.19, 11.28], [0.25, 10.2, 12.21], [1.93, 10.2, 12.21], [1.09, 7.96, 12.77], [3.28, 5.75, 12.84], [3.28, 9.41, 12.87], [3.28, 6.67, 14.32], [3.28, 8.49, 14.35], [1.09, 10.69, 14.42], [0.25, 7.47, 14.98], [1.93, 7.47, 14.98], [4.12, 8.93, 15.91], [2.44, 8.93, 15.91], [3.28, 5.71, 16.47], [1.09, 7.92, 16.54], [1.09, 9.73, 16.57], [1.09, 6.99, 18.01], [1.09, 10.65, 18.05], [3.28, 8.44, 18.12], [4.12, 6.2, 18.68], [2.44, 6.2, 18.68], [0.25, 10.2, 19.6], [1.93, 10.2, 19.6], [1.09, 7.96, 20.17], [3.28, 5.75, 20.23], [3.28, 9.41, 20.27], [3.28, 6.67, 21.71], [3.28, 8.49, 21.75], [1.09, 10.69, 21.81], [0.25, 7.47, 22.37], [1.93, 7.47, 22.37], [4.12, 8.93, 23.31], [2.44, 8.93, 23.31], [3.28, 5.68, 23.9], [1.09, 7.92, 23.96], [1.09, 9.75, 23.95], [1.09, 7.01, 25.47], [1.09, 10.74, 25.37], [3.26, 8.36, 25.54], [4.13, 6.17, 26.12], [2.44, 6.17, 26.12], [0.29, 10.23, 26.97], [1.9, 10.21, 26.96], [1.06, 7.99, 27.71], [3.29, 5.56, 27.57], [3.29, 9.44, 27.58], [3.28, 12.05, 6.97], [3.28, 13.75, 7.18], [1.08, 16.2, 6.89], [0.27, 12.9, 7.55], [1.91, 12.9, 7.55], [4.13, 14.39, 8.5], [2.43, 14.39, 8.5], [3.28, 11.16, 9.07], [1.09, 13.38, 9.16], [1.09, 15.2, 9.16], [1.09, 12.45, 10.61], [1.09, 16.1, 10.65], [3.29, 13.92, 10.73], [4.12, 11.66, 11.28], [2.44, 11.66, 11.28], [0.25, 15.67, 12.21], [1.93, 15.67, 12.21], [1.09, 13.42, 12.77], [3.28, 11.22, 12.84], [3.28, 14.87, 12.87], [3.28, 12.14, 14.32], [3.28, 13.95, 14.35], [1.09, 16.16, 14.42], [0.25, 12.94, 14.98], [1.93, 12.94, 14.98], [4.12, 14.4, 15.91], [2.44, 14.4, 15.91], [3.28, 11.18, 16.47], [1.09, 13.38, 16.54], [1.09, 15.2, 16.57], [1.09, 12.46, 18.01], [1.09, 16.12, 18.05], [3.28, 13.91, 18.12], [4.12, 11.66, 18.68], [2.44, 11.66, 18.68], [0.25, 15.67, 19.6], [1.93, 15.67, 19.6], [1.09, 13.42, 20.17], [3.28, 11.22, 20.23], [3.28, 14.87, 20.27], [3.28, 12.14, 21.71], [3.28, 13.95, 21.75], [1.09, 16.16, 21.81], [0.25, 12.94, 22.37], [1.93, 12.94, 22.37], [4.12, 14.4, 23.3], [2.44, 14.4, 23.29], [3.29, 11.18, 23.84], [1.09, 13.4, 23.91], [1.09, 15.2, 23.96], [1.09, 12.54, 25.39], [1.1, 16.05, 25.47], [3.24, 14.01, 25.55], [4.13, 11.75, 26.01], [2.43, 11.74, 26.01], [0.28, 15.7, 27.12], [1.92, 15.69, 27.11], [1.01, 13.4, 27.68], [3.28, 11.07, 27.3], [3.3, 14.94, 27.74], [3.25, 7.95, 50.82], [1.35, 10.0, 50.54], [3.52, 7.94, 48.12], [1.01, 9.99, 47.83], [1.48, 7.99, 44.9], [3.67, 10.05, 44.65], [1.48, 7.99, 42.19], [3.67, 10.04, 41.94], [3.67, 7.99, 39.02], [1.48, 10.05, 38.77], [3.67, 7.99, 36.31], [1.48, 10.04, 36.07], [0.88, 7.97, 33.19], [3.48, 10.05, 33.01], [1.27, 7.91, 30.29], [3.34, 9.78, 30.04], [3.25, 12.05, 50.82], [1.35, 14.1, 50.54], [3.52, 12.04, 48.12], [1.01, 14.09, 47.83], [1.48, 12.09, 44.9], [3.67, 14.15, 44.65], [1.48, 12.1, 42.19], [3.67, 14.14, 41.94], [3.67, 12.09, 39.02], [1.48, 14.15, 38.77], [3.67, 12.1, 36.31], [1.48, 14.14, 36.07], [0.98, 12.09, 32.92], [3.48, 14.15, 32.65], [1.44, 12.27, 30.0], [3.11, 14.52, 30.06], [3.25, 16.15, 50.82], [1.35, 1.8, 50.54], [3.52, 16.15, 48.12], [1.01, 1.79, 47.83], [1.48, 16.19, 44.9], [3.67, 1.84, 44.65], [1.48, 16.2, 42.19], [3.67, 1.84, 41.94], [3.67, 16.19, 39.02], [1.48, 1.84, 38.77], [3.67, 16.2, 36.31], [1.48, 1.84, 36.07], [0.91, 16.33, 33.19], [3.39, 1.86, 33.08], [1.13, 16.31, 30.44], [3.28, 1.83, 29.59], [3.25, 3.85, 50.82], [1.35, 5.9, 50.54], [3.52, 3.84, 48.12], [1.01, 5.89, 47.83], [1.48, 3.89, 44.9], [3.67, 5.94, 44.65], [1.48, 3.89, 42.19], [3.67, 5.94, 41.94], [3.67, 3.89, 39.02], [1.48, 5.94, 38.77], [3.67, 3.89, 36.31], [1.48, 5.94, 36.07], [0.85, 3.82, 33.12], [3.42, 5.96, 32.64], [1.11, 3.87, 30.27], [3.24, 5.58, 29.94]], "largest_force_eV_per_A": 0.036}, "notes_on_the_results": {"warnings": ["The slab of MgB₄ carries a field, by which its levels are put 0.13 eV higher at the interface than in its middle. The values are less sure for that.", "Alone, the slab of MgB₄ has states deep in its gap, as a face that isn't fully reconstructed does. Its bare levels, the dipole and the work may therefore be far from a real surface's, and so may the line-up where the crystals hardly bond.", "In r²SCAN's narrower gaps the two crystals' bands overlap, so charge that passes between them may make the offsets too small."]}, "run_times": ["structure search with the learned potential PET-MAD and D3 (244 atoms): 418 s on 16 vCPUs (AMD EPYC).", "r²SCAN+rVV10 potentials and edges of a bulk crystal in our DFT code, 2 runs (4 to 20 atoms): 4 to 6 s each on 16 vCPUs (AMD EPYC).", "HSE06 band edges of a bulk crystal in our DFT code, 2 runs (4 to 20 atoms): 6 to 9 s each on 16 vCPUs (AMD EPYC).", "r²SCAN+rVV10 relaxation of a slab in our DFT code, 6 runs (64 to 244 atoms): 107 to 3,651 s each on 16 vCPUs (AMD EPYC, Intel Xeon).", "r²SCAN+rVV10 single point of a slab in our DFT code, 5 runs (64 to 244 atoms): 72 to 666 s each on 16 vCPUs (AMD EPYC, Intel Xeon)."]}